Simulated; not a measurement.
{"series": "Single impacts of O at 25 eV on amorphous SiO₂ with 1.4 free OH per nm², along the normal", "what_changes": "the aim", "about": "These values are gathered from the members' own records, and the series may have further members that aren't given here. A pair of members is compared in the methods that have both. The methods disagree on it if two put it in opposite orders, each by more than any stated margin, and it's otherwise too close to tell if one is within that margin. Signs are counted likewise. A percentage is null where the mean size is within the margin. Agreement between methods doesn't show that they're right.", "quantities": [{"quantity": "the projectile's greatest depth beneath the host's highest atom, in Å", "methods_and_checks": ["Each value is from one trajectory of a neutral atom into a slab at rest, by Born–Oppenheimer dynamics in VASP in the functional that is named. It hasn't been checked against measurements."], "members": [{"member": "a point 0.1 Å from the highest Si atom", "note": "Its own record lists a doubt.", "r²SCAN": -0.05, "PBEsol": -0.13, "RPBE": -0.17}, {"member": "point 1 of an evenly scattered sequence", "note": "Its own record lists a doubt.", "r²SCAN": 1.05}]}, {"quantity": "the greatest kinetic energy of any of the slab's atoms, in eV", "methods_and_checks": ["Each value is from one trajectory of a neutral atom into a slab at rest, by Born–Oppenheimer dynamics in VASP in the functional that is named. It hasn't been checked against measurements."], "members": [{"member": "a point 0.1 Å from the highest Si atom", "note": "Its own record lists a doubt.", "r²SCAN": 13.78, "PBEsol": 14.3, "RPBE": 13.65}, {"member": "point 1 of an evenly scattered sequence", "note": "Its own record lists a doubt.", "r²SCAN": 18.91}]}, {"quantity": "the potential energy at the step with the greatest force on the projectile, in eV", "methods_and_checks": ["Single points in VASP on structures from one r²SCAN trajectory for each member, counted from the slab at rest and the projectile far away. All the methods share those structures, and what an impact leaves is partly chance, so their agreement doesn't make a jump between members a trend. No such energy has been checked against a measurement."], "members": [{"member": "a point 0.1 Å from the highest Si atom", "note": "Its own record lists a doubt.", "r²SCAN": 16.77, "r²SCAN+rVV10": 16.7, "PBEsol": 15.86, "RPBE": 17.34}, {"member": "point 1 of an evenly scattered sequence", "note": "Its own record lists a doubt.", "r²SCAN": 10.71, "r²SCAN+rVV10": 10.65, "PBEsol": 9.7, "RPBE": 10.96}], "agreement": {"margin": 0.2, "all methods": {"on_each_member's_sign": {"agree": 2, "disagree": 0}, "on_each_pair's_order": {"agree": 1, "disagree": 0}}, "r²SCAN+rVV10 against r²SCAN": {"on_each_member's_sign": {"agree": 2, "disagree": 0}, "on_each_pair's_order": {"agree": 1, "disagree": 0}, "mean_difference": -0.065, "mean_absolute_difference_as_percent_of_the_mean_size": 0.5, "mean_absolute_difference_in_changes_between_members_as_percent_of_their_mean_size": 0.2}, "PBEsol against r²SCAN": {"on_each_member's_sign": {"agree": 2, "disagree": 0}, "on_each_pair's_order": {"agree": 1, "disagree": 0}, "mean_difference": -0.96, "mean_absolute_difference_as_percent_of_the_mean_size": 7.0, "mean_absolute_difference_in_changes_between_members_as_percent_of_their_mean_size": 1.7}, "RPBE against r²SCAN": {"on_each_member's_sign": {"agree": 2, "disagree": 0}, "on_each_pair's_order": {"agree": 1, "disagree": 0}, "mean_difference": 0.41, "mean_absolute_difference_as_percent_of_the_mean_size": 3.0, "mean_absolute_difference_in_changes_between_members_as_percent_of_their_mean_size": 5.3}}}]}